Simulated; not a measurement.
{"material": "amorphous Si₆₄Ta₂₇Ti₉ oxynitride with 22% N", "family": "silicate, aluminate and oxynitride glasses", "design": {"Al": 0, "Mg": 0, "Sr": 0, "La": 0, "Y": 0, "Sc": 0, "Ta": 27, "Ti": 9, "nitrogen": 22}, "nominal_atomic_percent": {"Si": 21.89, "Ta": 9.24, "Ti": 3.08, "O": 51.32, "N": 14.47}, "method": "One small cell of this glass, which a learned potential quenched from the melt. r²SCAN in the DFT code relaxed the atoms without spin, in a cell whose volume the potential had set, and HSE06 was run on the result. A gap lies between a cell's highest filled and lowest empty levels at Γ, so tail and defect states count. The formation energy is from the elements' crystals and O₂ and N₂ molecules, with no correction. The quench is many orders of magnitude faster than any real melt's, and the glass has no hydrogen or pores, so a deposited film may be denser or lighter. This composition may crystallise, unmix or lose nitrogen when it is really melted.", "check_against_measurements": "None of these values has been checked against measurements.", "atoms_in_the_cell": {"N": 11, "O": 41, "Si": 17, "Ta": 7, "Ti": 3}, "shows_crystalline_order": false, "formation_energy_ev_per_atom": -2.466, "r2scan_gap_ev": 2.042, "hse06_gap_ev": 3.191, "relaxation": {"converged": true, "steps": 8, "energy_change_ev": -0.323, "largest_force_left_ev_per_angstrom": 0.04}, "structure_from_the_learned_potential": {"cubic_cell_side_angstrom": 10.454, "positions_angstrom": {"N": [[1.479, 0.69, 4.527], [2.39, 3.479, 2.84], [1.816, 1.093, 1.6], [10.25, 2.509, 2.89], [10.106, 10.102, 2.986], [3.039, 8.948, 7.922], [9.701, 6.114, 9.86], [6.181, 9.176, 7.288], [0.888, 5.525, 4.42], [9.517, 3.646, 10.26], [9.231, 8.858, 0.409]], "O": [[10.425, 7.395, 2.446], [8.188, 3.219, 7.628], [7.096, 5.362, 9.003], [2.487, 4.336, 6.874], [1.642, 3.253, 0.092], [8.314, 10.372, 8.68], [5.191, 3.204, 3.103], [1.486, 6.522, 6.859], [0.113, 2.28, 8.016], [8.096, 4.543, 2.552], [0.718, 3.417, 5.286], [6.979, 2.517, 1.288], [5.131, 4.811, 6.463], [8.404, 7.889, 8.389], [8.646, 9.348, 6.172], [0.326, 8.151, 4.927], [9.265, 1.153, 0.336], [6.855, 10.187, 0.387], [3.64, 2.417, 5.012], [4.684, 7.27, 5.538], [4.44, 4.034, 8.866], [8.829, 6.47, 4.263], [9.347, 1.267, 5.49], [0.69, 10.022, 6.985], [10.183, 4.81, 7.143], [3.872, 5.082, 4.3], [2.688, 1.113, 7.064], [3.749, 9.904, 0.383], [4.128, 2.468, 0.914], [4.002, 10.251, 5.359], [1.36, 9.014, 1.057], [5.404, 8.744, 2.551], [1.684, 0.379, 9.462], [8.436, 3.939, 5.05], [5.347, 7.361, 10.378], [3.98, 6.303, 8.199], [2.021, 6.085, 9.965], [0.564, 8.223, 8.944], [5.51, 4.677, 0.873], [0.259, 4.778, 2.014], [6.455, 5.641, 4.352]], "Si": [[3.77, 3.524, 3.844], [7.847, 9.217, 7.573], [1.101, 4.99, 6.107], [1.993, 10.341, 7.863], [10.388, 6.878, 4.008], [7.952, 5.131, 4.091], [9.555, 7.771, 9.542], [10.324, 8.886, 1.801], [2.185, 10.278, 0.537], [8.404, 10.275, 10.311], [3.893, 4.74, 7.51], [2.551, 2.634, 1.353], [5.076, 5.75, 5.129], [5.497, 3.167, 1.521], [0.799, 3.978, 3.498], [2.885, 1.042, 5.42], [0.711, 0.996, 3.01]], "Ta": [[5.389, 9.051, 0.846], [4.552, 8.876, 6.537], [8.879, 4.651, 8.631], [8.834, 3.081, 1.611], [5.394, 5.564, 9.681], [2.09, 7.249, 8.419], [10.26, 9.977, 5.286]], "Ti": [[9.467, 2.896, 6.203], [0.242, 2.083, 9.695], [0.588, 5.089, 0.281]]}}, "structure_relaxed_by_dft": {"cubic_cell_side_angstrom": 10.454, "positions_angstrom": {"N": [[1.504, 0.693, 4.536], [2.385, 3.488, 2.838], [1.811, 1.099, 1.571], [10.253, 2.489, 2.882], [10.151, 10.077, 3.013], [3.046, 8.947, 7.89], [9.7, 6.128, 9.868], [6.164, 9.208, 7.374], [0.869, 5.505, 4.428], [9.571, 3.644, 10.244], [9.275, 8.885, 0.42]], "O": [[0.013, 7.39, 2.444], [8.203, 3.187, 7.67], [7.096, 5.343, 8.954], [2.489, 4.315, 6.853], [1.68, 3.302, 0.101], [8.319, 10.405, 8.741], [5.189, 3.253, 3.096], [1.475, 6.489, 6.858], [0.146, 2.238, 8.119], [8.043, 4.514, 2.559], [0.695, 3.389, 5.3], [6.995, 2.5, 1.3], [5.137, 4.841, 6.448], [8.386, 7.915, 8.417], [8.639, 9.395, 6.218], [0.257, 8.148, 4.935], [9.263, 1.187, 0.408], [6.887, 10.16, 0.481], [3.655, 2.452, 5.01], [4.682, 7.301, 5.536], [4.489, 4.005, 8.816], [8.823, 6.476, 4.21], [9.334, 1.299, 5.483], [0.7, 10.03, 6.962], [10.181, 4.759, 7.165], [3.853, 5.114, 4.295], [2.701, 1.138, 7.075], [3.751, 9.925, 0.321], [4.138, 2.454, 0.939], [4.036, 10.294, 5.369], [1.39, 9.001, 1.055], [5.315, 8.64, 2.404], [1.653, 0.356, 9.449], [8.39, 3.965, 5.05], [5.355, 7.327, 10.286], [3.948, 6.262, 8.216], [1.981, 6.118, 9.995], [0.551, 8.199, 8.896], [5.521, 4.642, 0.821], [0.149, 4.728, 2.037], [6.43, 5.677, 4.32]], "Si": [[3.772, 3.56, 3.842], [7.84, 9.269, 7.619], [1.088, 4.943, 6.11], [2.011, 10.343, 7.845], [10.39, 6.872, 3.998], [7.925, 5.155, 4.072], [9.552, 7.788, 9.552], [10.364, 8.885, 1.813], [2.193, 10.271, 0.525], [8.41, 10.303, 10.369], [3.899, 4.721, 7.485], [2.555, 2.641, 1.354], [5.064, 5.786, 5.123], [5.517, 3.146, 1.525], [0.785, 3.956, 3.514], [2.905, 1.071, 5.427], [0.738, 0.976, 3.017]], "Ta": [[5.378, 9.023, 0.731], [4.574, 8.912, 6.538], [8.89, 4.613, 8.653], [8.872, 3.109, 1.62], [5.406, 5.528, 9.648], [2.083, 7.237, 8.403], [10.246, 9.976, 5.275]], "Ti": [[9.394, 2.905, 6.168], [0.306, 2.044, 9.757], [0.585, 5.139, 0.313]]}}, "run_times": ["a learned potential's quench at 7 K/ps in LAMMPS, 4 melts to a run, 4 runs (398 to 403 atoms): 2,682 to 3,798 s each on 4 vCPUs (AMD EPYC, Intel Xeon).", "a learned potential's quench of 6 small cells in LAMMPS (82 atoms): 193 s on 4 vCPUs (AMD EPYC).", "r²SCAN relaxation, 6 runs (76 to 82 atoms): 38 to 126 s each on 16 vCPUs (AMD EPYC, Intel Xeon).", "r²SCAN single point, 6 runs (76 to 82 atoms): 7 to 18 s each on 16 vCPUs (AMD EPYC, Intel Xeon).", "HSE06 single point, 6 runs (76 to 82 atoms): 14 to 21 s each on 16 vCPUs (AMD EPYC, Intel Xeon)."]}